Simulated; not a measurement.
{"formula": "Mg3Pd2Al", "space_group": "Fd-3m", "property": "Bader charges", "method": {"name": "r²SCAN, with Bader's analysis of the density", "program": "our DFT code", "known_error": "In our tests on over 100 crystals, our DFT code's and VASP's mean charges of an element differed by 0.01 e in the median, and by about 0.3 e at most, in perchlorates, where our DFT code's match a calculation with all the electrons."}, "notes": ["A Bader charge is not an oxidation state: in a salt it's usually smaller, and in an alloy it also counts how the atoms share the space.", "Our own script averages the atoms' charges, and gives any maximum of the density on a bond between two like atoms of a non-metal or metalloid to those atoms.", "Electrons between the atoms, as in an electride, count as an atom's unless the density has a maximum there."], "structure": {"origin_choice": 2, "cell": {"a": 11.836}, "sites": [["Mg", "48f", 0.4313, 0.125, 0.125], ["Pd", "32e", 0.2125, 0.2125, 0.2125], ["Al", "16c", 0, 0, 0]], "relaxed_in": "r²SCAN", "starting_structure": "a guess, made by putting other elements into another crystal's structure, and relaxing or resizing it with learned potentials"}, "values": {"mean_charges_e": {"Mg": 1.45, "Pd": -2.86, "Al": 1.36}, "mean_basin_volumes_Å3": {"Mg": 7.6, "Pd": 35.6, "Al": 9.6}}, "ground_state": {"method": "r²SCAN", "program": "our DFT code", "energy_above_hull_meV_per_atom": 0, "magnetic_order": "none"}, "run_times": {"this_property": ["Our DFT code, r²SCAN single point with Bader charges (24 atoms, 6×6×6 k-mesh): 41 s on 4 vCPUs (AMD EPYC)."]}}